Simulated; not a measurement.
{"material": "Cmc2₁ Zn₂PN₃(100) on P4₂/nmc HfO₂(100)", "family": "junctions of semiconductors and insulators", "design": {"substrate": "HfO2 P4_2/nmc", "film": "Zn2PN3", "fit": 1}, "method": "One abrupt interface between two stoichiometric slabs in vacuum, at 0 K, with the film strained to the substrate. Indices are on the axes of each space group's standard setting. Each crystal was relaxed beforehand in r²SCAN+rVV10 in VASP. The learned potential PET-MAD ranked its faces and endings, and with D3 chose the arrangement, and but for magnetic metals and some other magnets set the film's thinning and inner displacements and each slab's far face, which DFT holds as they are. r²SCAN+rVV10 in our DFT code (PAW, 480 eV, dipole correction) relaxed up to 6 Å on each side of the interface, and the same atoms of each slab alone, for up to three pairs of endings. The values are those of the pair with the highest work of separation less the cost of its two cuts, which is the potential's less what the bare slabs gain in DFT. Band edges are those of the unstrained bulk crystals in HSE06, plus any spin–orbit shift from r²SCAN in VASP, lined up by the atoms' potentials in each slab's middle, and followed to the interface along any field there.", "check_against_measurements": {"summary": "The valence offsets were compared with published measurements on 103 pairs, whatever face was measured, and the conduction offsets on 40, many of them derived from measured gaps. They were 0.91 and 0.93 eV off (root mean square). Half of the valence offsets were within 0.38 eV, but 19 missed by over 1 eV, and the worst by 3.9 eV. Sorted afterwards, those with a face that is said to be made neutral by a partly filled plane, or with a warning of a field, did no better than predicting no change, and those with a gap of over 6 eV were about 1.2 eV off. The work and the dipole are unchecked. About a fifth of the library was added after this comparison: most of its magnets, ordered alloys and semimetals, every crystal of over 24 atoms, and those with Pr, Nd or a noble gas.", "properties": {"valence offset": {"bar": "missed, with a mean error in a change of 0.92 eV, against a bar of 0.35 and 1.76 for predicting no change", "least_change_taken_as_resolved": "0.95 eV"}, "conduction offset": {"bar": "missed, with a mean error in a change of 0.70 eV, against a bar of 0.35 and 1.42 for predicting no change", "least_change_taken_as_resolved": "0.95 eV"}}}, "warnings": ["Nothing tests how far the two crystals would react in time, or whether this interface could be grown. Other faces, endings or oxygen contents can give very different values."], "caution": "Some of these results are doubtful; see the notes after them.", "substrate": {"formula": "HfO2", "space_group": "P4_2/nmc", "lattice_lengths_A": [3.564, 3.564, 5.152], "face": "(100)", "cells_in_the_ending": 1, "outer_planes_before_relaxing": "HfO₂, HfO₂ at 1.8 Å", "on_the_relaxed_bare_face": "each element's outermost atom lies at a depth of 0.0 Å for O and 0.3 Å for Hf", "hse06_gap_eV": 6.3, "r2scan_rvv10_gap_without_spin_orbit_coupling_eV": 5.16, "spin_orbit_coupling_included": true, "bare_ionisation_energy_eV": 7.17, "bare_electron_affinity_eV": 0.87}, "film": {"formula": "Zn2PN3", "space_group": "Cmc2_1", "lattice_lengths_A": [9.309, 5.438, 4.92], "face": "(100)", "cells_in_the_ending": 1, "outer_planes_before_relaxing": "Zn₂N₂, P₂N₂ at 1.5 Å, Zn₂N₂ at 3.0 Å", "on_the_relaxed_bare_face": "each element's outermost atom lies at a depth of 0.0 Å for N, 0.1 Å for Zn and 1.3 Å for P", "note": "The lattice lengths are the unstrained crystal's, and the bare levels the strained film's.", "hse06_gap_eV": 4.21, "r2scan_rvv10_gap_without_spin_orbit_coupling_eV": 3.13, "spin_orbit_coupling_included": true, "bare_ionisation_energy_eV": 6.16, "bare_electron_affinity_eV": 1.94}, "fit": "2 cells of Zn₂PN₃(100) on 3 of HfO₂(100), with [001] along [001], in 55.1 Å² and 195 atoms; the film is strained by +4.7% and −1.7% in the plane and −0.5% along its normal", "values": {"valence_offset_eV": 1.65, "conduction_offset_eV": -0.44, "work_of_separation_J_per_m2": 1.3, "shortest_distance_across_A": 1.94, "interface_dipole_eV": 0.63, "alignment": "straddling (type I), with the lower conduction edge in Zn₂PN₃ and the higher valence edge in Zn₂PN₃"}, "standard_errors": {}, "definitions": {"valence_offset_eV": "The film's valence edge less the substrate's.", "conduction_offset_eV": "The film's conduction edge less the substrate's.", "work_of_separation_J_per_m2": "The energy to part the interface into two relaxed slabs, with the film still strained.", "shortest_distance_across_A": "The shortest distance between an atom of the substrate and one of the film.", "interface_dipole_eV": "How far joining raises the film's levels against the substrate's, from where a common vacuum level puts them."}, "search": ["the learned potential PET-MAD, with D3's dispersion, relaxed 32 placings, and has a work of separation of 1.28 J/m² for this one", "HfO₂ ends, before relaxing and in one cell of its face, in HfO₂, HfO₂ at 1.8 Å", "Zn₂PN₃ ends, before relaxing and in one cell of its face, in Zn₂N₂, P₂N₂ at 1.5 Å, Zn₂N₂ at 3.0 Å"], "other_endings": [], "bonding": "shortest distance across 1.94 Å (Zn–O, the film's atom first); contacts within 1.17 times their covalent radii and 0.7 Å of both atoms' shortest: Zn–O 9.1 per nm² at 1.94–2.15 Å, N–Hf 5.4 per nm² at 2.27–2.44 Å", "structure": {"cell_A": [[0.0, 5.152, 0.0], [-10.693, 0.0, 0.0], [0.0, 0.0, 50.4]], "symbols": "Hf O O Hf O O Hf O O Hf O O Hf O O Hf O O Hf O O Hf O O Hf O O Hf O O Hf O O Hf O O Hf O O Hf O O Hf O O Hf O O Hf O O Hf O O Hf O O Hf O O Hf O O Hf O O Hf O O Hf O O Hf O O Hf O O Hf O O Hf O O Hf O O Hf O O Hf O O Hf O O Hf O O Zn Zn N N P P N N N N Zn Zn Zn Zn N N P P N N N N Zn Zn Zn Zn N N P P N N N N Zn Zn Zn Zn N N P P N N N N Zn Zn Zn Zn N N P P N N N N Zn Zn Zn Zn N N P P N N N N Zn Zn Zn Zn N N P P N N N N Zn Zn Zn Zn N N P P N N N N Zn Zn", "substrate_atoms": 99, "positions_from_the_learned_potential_A": [[-7.13, 2.05, 7.15], [-5.35, 0.91, 6.81], [-5.35, 3.34, 6.88], [-5.35, 4.68, 8.42], [-7.13, 0.69, 8.66], [-7.13, 3.31, 8.71], [-7.13, 2.52, 10.64], [-5.35, 1.57, 10.63], [-5.35, 4.14, 10.48], [-5.35, 0.0, 12.32], [-7.13, 1.04, 12.32], [-7.13, 3.61, 12.32], [-7.13, 2.58, 14.1], [-5.35, 1.54, 14.1], [-5.35, 4.11, 14.1], [-5.35, 0.0, 15.88], [-7.13, 1.04, 15.88], [-7.13, 3.61, 15.88], [-7.13, 2.58, 17.66], [-5.35, 1.54, 17.66], [-5.35, 4.11, 17.66], [-5.35, 0.0, 19.44], [-7.13, 1.04, 19.44], [-7.13, 3.61, 19.44], [-7.16, 2.58, 21.18], [-5.44, 1.52, 21.25], [-5.23, 4.09, 21.22], [-5.33, 0.0, 23.02], [-7.19, 0.99, 23.12], [-6.97, 3.58, 22.97], [-7.07, 2.38, 24.66], [-5.12, 1.52, 24.54], [-5.64, 3.99, 25.09], [-3.56, 2.05, 7.15], [-1.78, 0.91, 6.81], [-1.78, 3.34, 6.88], [-1.78, 4.68, 8.42], [-3.56, 0.69, 8.66], [-3.57, 3.31, 8.71], [-3.56, 2.52, 10.64], [-1.78, 1.57, 10.63], [-1.78, 4.14, 10.48], [-1.78, 0.0, 12.32], [-3.56, 1.04, 12.32], [-3.56, 3.61, 12.32], [-3.56, 2.58, 14.1], [-1.78, 1.54, 14.1], [-1.78, 4.11, 14.1], [-1.78, 0.0, 15.88], [-3.56, 1.04, 15.88], [-3.56, 3.61, 15.88], [-3.56, 2.58, 17.66], [-1.78, 1.54, 17.66], [-1.78, 4.11, 17.66], [-1.78, 0.0, 19.44], [-3.56, 1.04, 19.44], [-3.56, 3.61, 19.44], [-3.57, 2.54, 21.24], [-1.68, 1.53, 21.26], [-1.91, 4.1, 21.24], [-1.8, 0.0, 23.03], [-3.56, 0.88, 22.56], [-3.57, 3.68, 23.26], [-3.77, 2.91, 25.04], [-2.19, 1.61, 24.6], [-1.31, 4.14, 25.04], [-0.0, 2.05, 7.15], [-8.91, 0.91, 6.81], [-8.91, 3.34, 6.88], [-8.91, 4.68, 8.42], [-10.69, 0.69, 8.66], [-0.0, 3.31, 8.71], [-10.69, 2.52, 10.64], [-8.91, 1.57, 10.63], [-8.91, 4.14, 10.48], [-8.91, 0.0, 12.32], [0.0, 1.04, 12.32], [0.0, 3.61, 12.32], [0.0, 2.58, 14.1], [-8.91, 1.54, 14.1], [-8.91, 4.11, 14.1], [-8.91, 0.0, 15.88], [0.0, 1.04, 15.88], [0.0, 3.61, 15.88], [0.0, 2.58, 17.66], [-8.91, 1.54, 17.66], [-8.91, 4.11, 17.66], [-8.91, 0.0, 19.44], [0.0, 1.04, 19.44], [0.0, 3.61, 19.44], [-10.67, 2.58, 21.17], [-8.92, 1.54, 21.23], [-8.89, 4.14, 21.27], [-8.94, 5.01, 23.16], [-10.66, 1.04, 23.2], [-0.12, 3.62, 22.93], [-10.64, 2.5, 24.68], [-8.88, 1.28, 25.03], [-8.92, 3.65, 24.58], [-9.39, 3.73, 43.49], [-0.21, 1.15, 43.49], [-9.11, 1.82, 43.59], [-0.5, 4.4, 43.59], [-1.26, 3.97, 42.25], [-8.34, 1.39, 42.25], [-1.47, 2.19, 42.24], [-8.13, 4.76, 42.24], [-0.5, 4.37, 40.87], [-9.1, 1.8, 40.86], [-0.31, 1.24, 40.66], [-9.28, 3.82, 40.65], [-1.26, 3.82, 39.11], [-8.34, 1.25, 39.11], [-1.09, 1.8, 38.92], [-8.51, 4.38, 38.92], [-9.29, 3.96, 37.57], [-0.31, 1.37, 37.57], [-9.5, 2.19, 37.57], [-0.12, 4.75, 37.57], [-8.51, 4.38, 36.23], [-1.09, 1.8, 36.23], [-8.34, 1.26, 36.05], [-1.26, 3.83, 36.04], [-9.28, 3.83, 34.47], [-0.32, 1.26, 34.46], [-9.11, 1.8, 34.29], [-0.49, 4.38, 34.28], [-1.27, 3.96, 32.94], [-8.33, 1.37, 32.94], [-1.48, 2.19, 32.94], [-8.14, 4.75, 32.94], [-0.51, 4.38, 31.59], [-9.14, 1.79, 31.62], [-0.35, 1.25, 31.38], [-9.31, 3.8, 31.48], [-1.27, 3.8, 29.86], [-8.3, 1.21, 29.92], [-1.11, 1.78, 29.58], [-8.51, 4.35, 29.79], [-9.21, 3.9, 28.41], [-0.2, 1.32, 28.33], [-9.42, 2.13, 28.44], [-0.07, 4.7, 28.36], [-8.43, 4.33, 27.12], [-0.76, 1.74, 26.86], [-8.4, 1.1, 26.95], [-1.27, 3.61, 27.08], [-4.04, 3.73, 43.49], [-5.56, 1.15, 43.49], [-3.76, 1.82, 43.59], [-5.84, 4.4, 43.59], [-6.61, 3.97, 42.25], [-2.99, 1.39, 42.25], [-6.82, 2.19, 42.24], [-2.79, 4.76, 42.24], [-5.85, 4.37, 40.87], [-3.75, 1.8, 40.86], [-5.66, 1.24, 40.66], [-3.94, 3.82, 40.65], [-6.61, 3.82, 39.11], [-3.0, 1.25, 39.11], [-6.44, 1.8, 38.92], [-3.16, 4.38, 38.92], [-3.95, 3.96, 37.57], [-5.66, 1.37, 37.57], [-4.15, 2.19, 37.57], [-5.46, 4.75, 37.57], [-3.16, 4.38, 36.23], [-6.43, 1.8, 36.23], [-2.99, 1.26, 36.05], [-6.6, 3.83, 36.04], [-3.93, 3.83, 34.47], [-5.67, 1.26, 34.46], [-3.76, 1.8, 34.29], [-5.84, 4.38, 34.28], [-6.62, 3.96, 32.94], [-2.98, 1.37, 32.94], [-6.83, 2.19, 32.94], [-2.79, 4.75, 32.94], [-5.82, 4.39, 31.61], [-3.74, 1.8, 31.58], [-5.65, 1.26, 31.39], [-3.92, 3.83, 31.38], [-6.6, 3.83, 29.87], [-3.04, 1.27, 29.73], [-6.45, 1.81, 29.64], [-3.16, 4.4, 29.59], [-3.99, 3.94, 28.28], [-5.71, 1.46, 28.24], [-4.23, 2.25, 28.28], [-5.44, 4.84, 28.29], [-3.2, 4.16, 26.86], [-6.56, 1.88, 26.93], [-2.19, 0.56, 26.22], [-6.56, 3.98, 26.91]], "relaxed_positions_A": [[-7.13, 2.05, 7.15], [-5.35, 0.91, 6.81], [-5.35, 3.34, 6.88], [-5.35, 4.68, 8.42], [-7.13, 0.69, 8.66], [-7.13, 3.31, 8.71], [-7.13, 2.52, 10.64], [-5.35, 1.57, 10.63], [-5.35, 4.14, 10.48], [-5.35, 0.0, 12.32], [-7.13, 1.04, 12.32], [-7.13, 3.61, 12.32], [-7.13, 2.58, 14.1], [-5.35, 1.54, 14.1], [-5.35, 4.11, 14.1], [-5.35, 0.0, 15.88], [-7.13, 1.04, 15.88], [-7.13, 3.61, 15.88], [-7.13, 2.58, 17.66], [-5.35, 1.54, 17.66], [-5.35, 4.11, 17.66], [-5.35, 0.0, 19.44], [-7.13, 1.04, 19.44], [-7.13, 3.61, 19.44], [-7.15, 2.58, 21.19], [-5.43, 1.53, 21.22], [-5.25, 4.1, 21.22], [-5.33, -0.02, 23.04], [-7.19, 0.97, 23.1], [-6.98, 3.57, 22.98], [-7.06, 2.36, 24.64], [-5.12, 1.52, 24.52], [-5.62, 3.99, 25.07], [-3.56, 2.05, 7.15], [-1.78, 0.91, 6.81], [-1.78, 3.34, 6.88], [-1.78, 4.68, 8.42], [-3.56, 0.69, 8.66], [-3.57, 3.31, 8.71], [-3.56, 2.52, 10.64], [-1.78, 1.57, 10.63], [-1.78, 4.14, 10.48], [-1.78, 0.0, 12.32], [-3.56, 1.04, 12.32], [-3.56, 3.61, 12.32], [-3.56, 2.58, 14.1], [-1.78, 1.54, 14.1], [-1.78, 4.11, 14.1], [-1.78, 0.0, 15.88], [-3.56, 1.04, 15.88], [-3.56, 3.61, 15.88], [-3.56, 2.58, 17.66], [-1.78, 1.54, 17.66], [-1.78, 4.11, 17.66], [-1.78, 0.0, 19.44], [-3.56, 1.04, 19.44], [-3.56, 3.61, 19.44], [-3.57, 2.54, 21.25], [-1.69, 1.53, 21.24], [-1.88, 4.1, 21.23], [-1.8, -0.0, 23.03], [-3.57, 0.86, 22.55], [-3.57, 3.67, 23.25], [-3.76, 2.91, 25.04], [-2.18, 1.61, 24.58], [-1.32, 4.14, 25.03], [-0.0, 2.05, 7.15], [-8.91, 0.91, 6.81], [-8.91, 3.34, 6.88], [-8.91, 4.68, 8.42], [-10.69, 0.69, 8.66], [-0.0, 3.31, 8.71], [-10.69, 2.52, 10.64], [-8.91, 1.57, 10.63], [-8.91, 4.14, 10.48], [-8.91, 0.0, 12.32], [0.0, 1.04, 12.32], [0.0, 3.61, 12.32], [0.0, 2.58, 14.1], [-8.91, 1.54, 14.1], [-8.91, 4.11, 14.1], [-8.91, 0.0, 15.88], [0.0, 1.04, 15.88], [0.0, 3.61, 15.88], [0.0, 2.58, 17.66], [-8.91, 1.54, 17.66], [-8.91, 4.11, 17.66], [-8.91, 0.0, 19.44], [0.0, 1.04, 19.44], [0.0, 3.61, 19.44], [-10.67, 2.58, 21.18], [-8.92, 1.55, 21.21], [-8.89, 4.14, 21.27], [-8.94, 4.99, 23.18], [-10.66, 1.04, 23.18], [-0.12, 3.61, 22.94], [-10.64, 2.48, 24.67], [-8.88, 1.25, 25.01], [-8.92, 3.62, 24.58], [-9.4, 3.73, 43.49], [-0.22, 1.16, 43.49], [-9.11, 1.83, 43.58], [-0.51, 4.41, 43.58], [-1.27, 3.97, 42.24], [-8.34, 1.4, 42.24], [-1.48, 2.19, 42.23], [-8.14, 4.77, 42.23], [-0.51, 4.38, 40.86], [-9.1, 1.8, 40.86], [-0.32, 1.25, 40.65], [-9.29, 3.83, 40.65], [-1.27, 3.83, 39.11], [-8.35, 1.26, 39.1], [-1.1, 1.8, 38.91], [-8.52, 4.39, 38.91], [-9.3, 3.96, 37.57], [-0.32, 1.38, 37.57], [-9.51, 2.2, 37.57], [-0.12, 4.75, 37.57], [-8.52, 4.39, 36.23], [-1.1, 1.8, 36.22], [-8.35, 1.26, 36.05], [-1.27, 3.83, 36.04], [-9.28, 3.84, 34.46], [-0.33, 1.26, 34.46], [-9.12, 1.8, 34.28], [-0.5, 4.39, 34.28], [-1.28, 3.96, 32.94], [-8.34, 1.38, 32.94], [-1.49, 2.2, 32.94], [-8.14, 4.75, 32.94], [-0.52, 4.38, 31.59], [-9.14, 1.79, 31.61], [-0.36, 1.25, 31.39], [-9.31, 3.8, 31.48], [-1.28, 3.81, 29.86], [-8.31, 1.21, 29.91], [-1.12, 1.79, 29.58], [-8.52, 4.36, 29.78], [-9.22, 3.91, 28.4], [-0.21, 1.33, 28.32], [-9.43, 2.14, 28.43], [-0.08, 4.71, 28.37], [-8.45, 4.33, 27.11], [-0.77, 1.74, 26.85], [-8.41, 1.1, 26.95], [-1.27, 3.63, 27.08], [-4.05, 3.73, 43.49], [-5.57, 1.16, 43.49], [-3.77, 1.83, 43.58], [-5.85, 4.41, 43.58], [-6.62, 3.97, 42.24], [-3.0, 1.4, 42.24], [-6.82, 2.19, 42.23], [-2.79, 4.77, 42.23], [-5.86, 4.38, 40.86], [-3.76, 1.8, 40.86], [-5.67, 1.25, 40.65], [-3.95, 3.83, 40.65], [-6.62, 3.83, 39.11], [-3.0, 1.26, 39.1], [-6.44, 1.8, 38.91], [-3.17, 4.39, 38.91], [-3.95, 3.96, 37.57], [-5.67, 1.38, 37.57], [-4.16, 2.2, 37.57], [-5.47, 4.75, 37.57], [-3.17, 4.39, 36.23], [-6.44, 1.8, 36.22], [-3.0, 1.26, 36.05], [-6.61, 3.83, 36.04], [-3.94, 3.84, 34.46], [-5.67, 1.26, 34.46], [-3.77, 1.8, 34.28], [-5.84, 4.39, 34.28], [-6.63, 3.96, 32.94], [-2.99, 1.38, 32.94], [-6.84, 2.2, 32.94], [-2.8, 4.75, 32.94], [-5.83, 4.39, 31.59], [-3.75, 1.8, 31.57], [-5.66, 1.26, 31.38], [-3.93, 3.83, 31.38], [-6.62, 3.82, 29.85], [-3.05, 1.27, 29.73], [-6.45, 1.82, 29.63], [-3.17, 4.4, 29.59], [-3.99, 3.95, 28.27], [-5.71, 1.46, 28.22], [-4.24, 2.26, 28.27], [-5.44, 4.84, 28.28], [-3.21, 4.16, 26.85], [-6.55, 1.88, 26.91], [-2.2, 0.56, 26.21], [-6.57, 3.99, 26.89]], "largest_force_eV_per_A": 0.018}, "notes_on_the_results": {"warnings": ["The joined cell has rearranged, moving an atom of Zn in Zn₂PN₃ by 1.2 Å, and another search could end elsewhere."]}, "run_times": ["structure search with the learned potential PET-MAD and D3 (195 atoms): 666 s on 16 vCPUs (AMD EPYC).", "r²SCAN+rVV10 potentials and edges of a bulk crystal in our DFT code, 2 runs (6 to 12 atoms): 4 to 5 s each on 16 vCPUs (AMD EPYC).", "HSE06 band edges of a bulk crystal in our DFT code, 2 runs (6 to 12 atoms): 7 to 9 s each on 16 vCPUs (AMD EPYC).", "r²SCAN+rVV10 relaxation of a slab in our DFT code, 3 runs (96 to 195 atoms): 90 to 1,050 s each on 16 vCPUs (AMD EPYC, Intel Xeon).", "r²SCAN+rVV10 single point of a slab in our DFT code, 3 runs (96 to 195 atoms): 37 to 268 s each on 16 vCPUs (AMD EPYC, Intel Xeon)."]}